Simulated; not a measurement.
{"formula": "VS2", "space_group": "P6_3/mmc", "property": "effective masses", "method": {"name": "r²SCAN+rVV10 without spin–orbit coupling or phonons, as the bare bands' conductivity masses, averaged over each edge's carriers at 300 K", "program": "The DFT code and BoltzTraP2 26.3.1", "known_error": "Our tests don't cover masses that fail their checks, or that are from a gap under 0.1 eV."}, "notes": ["The remaining notes are on the crystal's structure and ground state.", "r²SCAN+rVV10 can choose the wrong magnetic order, or give one to a crystal that really has none."], "caution": "Some of these results are doubtful; see the notes after them.", "values": {"electron_mass_mₑ": null, "hole_mass_mₑ": null}, "structure": {"cell": {"a": 3.177, "c": 12.077}, "sites": [["V", "2b", 0, 0, 0.25], ["S", "4f", "1/3", "2/3", 0.1275]], "relaxed_in": "r²SCAN+rVV10", "starting_structure": "a guess, made by putting other elements into a known structure and scaling its cell"}, "ground_state": {"method": "r²SCAN+rVV10", "program": "dft", "energy_above_hull_meV_per_atom": 14, "magnetic_order": "antiferromagnetic"}, "notes_on_the_results": {"notes": ["Carrier masses, by BoltzTraP2 on the DFT code's bands in r²SCAN+rVV10 without spin–orbit coupling, whose gap is 0.09 eV. They are averaged over the carriers in all of a band edge's valleys at 300 K, with one relaxation time. Below, k is in the reciprocal axes of the conventional cell. The figures in these notes are only a guide, and aren't given as values.", "Electrons, whose edge lies at a point near k = (0.41, 0, 0): 1.34 mₑ in the ab plane and 16.7 along c, with a harmonic mean of 1.93. Their density-of-states mass, with all bands and valleys, is 7.18 mₑ. At the edge's own wavevector, the next band of its spin lies 0.82 eV higher. Among the states within 0.1 eV of the edge, that vertical distance falls to about 0.58 eV.", "Holes, whose edge lies at A: 1.54 mₑ in the ab plane and 0.76 along c, with a harmonic mean of 1.15. Their density-of-states mass, with all bands and valleys, is 1.23 mₑ. At the edge's own wavevector, the next band of its spin lies 1.23 eV lower. Among the states within 0.1 eV of the edge, that vertical distance falls to about 0.86 eV.", "With a gap under 0.1 eV the masses are unsure, since a slight error in the levels could close it, or change a light mass greatly.", "The remaining notes are on the crystal's structure and ground state.", "Calculated moments can open a gap as narrow as this crystal's in one that is really a metal, as r²SCAN's do in TaSe₂, though a real gap may also be wider."]}, "run_times": {"this_property": ["r²SCAN+rVV10 single point with band energies, 5 runs (6 atoms, 1,024 k-points, spin-polarised): from 7 s (bands at 111 k-points) to 27 s (bands at 320 k-points) on 16 vCPUs, summing to 76 s.", "r²SCAN+rVV10 single point with band energies (6 atoms, 1,024 k-points, bands at 1 k-point, spin-polarised): 23 s on 4 vCPUs (Intel Xeon).", "BoltzTraP2, band interpolation and Boltzmann transport (6 atoms, 6 bands, 352 irreducible k-points): 9 s on 4 vCPUs (AMD EPYC).", "Together these used 22 vCPU-minutes."]}}